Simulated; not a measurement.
{"formula": "Y6As5F", "space_group": "C2/m", "property": "plasma frequency and Fermi velocity", "method": {"name": "r²SCAN", "program": "The DFT code and BoltzTraP2 26.3.1", "known_error": "In our tests on 28 metals, its plasma frequencies missed the measured ones by 13% in the median and were mostly too high, most of all in the magnets Fe and FeSn, at 1.7 and 2.6 times the measured."}, "notes": ["BoltzTraP2 interpolated the bands from 214 irreducible k-points. The sums over the Fermi surface are at 300 K, without spin–orbit coupling. The plasma frequency is Drude's, unscreened. All electrons are taken to have one mean free path λ, which isn't calculated. Correlations that make electrons heavier are left out."], "structure": {"cell": {"a": 7.039, "b": 12.164, "c": 7.034, "beta": 109.44}, "sites": [["Y", "4i", 0.2442, 0, 0.7555], ["Y", "8j", 0.2455, 0.17, 0.2469], ["As", "2a", 0, 0, 0], ["As", "4g", 0, 0.3348, 0], ["As", "4h", 0, 0.1669, 0.5], ["F", "2d", 0, 0.5, 0.5]], "relaxed_in": "r²SCAN", "starting_structure": "a guess, made by putting other elements into a known structure and scaling its cell"}, "values": {"plasma_frequency_eV": 3.33, "rms_fermi_velocity_1e5_m_per_s": 5.88, "resistivity_times_mean_free_path_1e-16_ohm_m2": 26.9, "lowest_plasma_frequency_eV": 3.15, "highest_plasma_frequency_eV": 3.46, "resistivity_times_mean_free_path_along_best_axis_1e-16_ohm_m2": 24.9, "resistivity_times_mean_free_path_along_worst_axis_1e-16_ohm_m2": 29.3}, "ground_state": {"method": "r²SCAN", "program": "dft", "energy_above_hull_meV_per_atom": 91, "magnetic_order": "none"}, "notes_on_the_results": {"notes": ["The plasma frequency is 3.46 eV along b, 3.37 at 2° from [10−1] and 3.15 at 2° from [101], with a root mean square of 3.33. On their own k-mesh, these sums have 0.29 states per eV and atom at the Fermi level.", "The resistivity times λ is 24.9 × 10⁻¹⁶ Ω m² along b, 26.8 at 19° from a and 29.3 at 19° from the normal to the ab plane, with a harmonic mean of 26.9."]}, "run_times": {"this_property": ["r²SCAN single point with band energies, 3 runs (12 atoms, 180 k-points): from 16 s (bands at 84 k-points) to 38 s (bands at 320 k-points) on 16 vCPUs (Intel Xeon), summing to 79 s.", "BoltzTraP2, band interpolation and Boltzmann transport, 2 runs (12 atoms, 4 bands): 3 s (214 irreducible k-points) and 4 s (84 irreducible k-points) on 4 vCPUs (AMD EPYC).", "Together these used 22 vCPU-minutes."]}}